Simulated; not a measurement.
{"series": "Wet etching by F⁻, with 4 further water molecules: Si(GeH₃)–GeH₃, with H or OH on the centre", "what_changes": "the number of OH groups on the centre", "about": "These values are gathered from the members' own records, and the series may have further members that aren't given here. A pair of members is compared in the methods that have both. The methods disagree on it if two put it in opposite orders, each by more than any stated margin, and it's otherwise too close to tell if one is within that margin. Signs are counted likewise. A percentage is null where the mean size is within the margin. Agreement between methods doesn't show that they're right.", "quantities": [{"quantity": "the free-energy barrier at 25 °C, in kJ/mol, as the largest rise from the separate reactants, their complex or an intermediate", "methods_and_checks": ["Each cluster is a free molecule, whose name gives the bond that breaks after a dash, or as atoms 1 and 2 of its SMILES, and one step's rate isn't a film's etch rate. The functionals' values are def2-TZVPD single points by PySCF 2.15.1, in SMD water unless another continuum is named, on B3LYP-D4's structures, which a learned potential proposed, and with B3LYP-D4's vibrations. Any CCSD(T) is Psi4 1.11's DLPNO, with MP2's correction to the basis limit and ωB97M-V's solvation. The separate reactants are the cluster alone, and the etchant with its waters, each at 1 mol/L but for water, which is pure. Every method's barrier is along the path whose top is the lowest found by ωB97M-V, though it may start from a minimum beside that path, and every method's highest free energy is on that same path, which needn't be the lowest by the other methods. These calculations missed their check against measurements. ωB97M-V's barriers are 13 kJ/mol (17%) off on average for molecules in water, and order 49 of 53 clearly different pairs rightly, but its differences are about as far off as the measured ones are large. Against films' etch rates it's 27 kJ/mol (30%) off for Si, Ge and their compounds, and 44 (54%) too low for metals' oxides. It orders only 24 of 35 clear pairs of films rightly, and wrongly makes nitride faster than silica in dilute HF, and Ge slower than Si in H₂O₂."], "members": [{"member": "SiH₂(GeH₃)–GeH₃", "note": "Associative.", "ωB97M-V": 95.6, "PBE0-D3(BJ)": 100.7, "r²SCAN-D4": 89.4, "LC-ωPBE-D3(BJ)": 114.0, "ωB97M-V in C-PCM": 79.1}, {"member": "Si(GeH₃)(OH)₂–GeH₃", "note": "Associative.", "ωB97M-V": 47.3, "PBE0-D3(BJ)": 51.8, "r²SCAN-D4": 41.7, "LC-ωPBE-D3(BJ)": 66.8, "ωB97M-V in C-PCM": 36.2}], "agreement": {"margin": 4.0, "all methods": {"on_each_member's_sign": {"agree": 2, "disagree": 0}, "on_each_pair's_order": {"agree": 1, "disagree": 0}}, "PBE0-D3(BJ) against ωB97M-V": {"on_each_member's_sign": {"agree": 2, "disagree": 0}, "on_each_pair's_order": {"agree": 1, "disagree": 0}, "mean_difference": 4.8, "mean_absolute_difference_as_percent_of_the_mean_size": 6.7, "mean_absolute_difference_in_changes_between_members_as_percent_of_their_mean_size": 1.2}, "r²SCAN-D4 against ωB97M-V": {"on_each_member's_sign": {"agree": 2, "disagree": 0}, "on_each_pair's_order": {"agree": 1, "disagree": 0}, "mean_difference": -5.9, "mean_absolute_difference_as_percent_of_the_mean_size": 8.3, "mean_absolute_difference_in_changes_between_members_as_percent_of_their_mean_size": 1.2}, "LC-ωPBE-D3(BJ) against ωB97M-V": {"on_each_member's_sign": {"agree": 2, "disagree": 0}, "on_each_pair's_order": {"agree": 1, "disagree": 0}, "mean_difference": 19.0, "mean_absolute_difference_as_percent_of_the_mean_size": 26.5, "mean_absolute_difference_in_changes_between_members_as_percent_of_their_mean_size": 2.3}, "ωB97M-V in C-PCM against ωB97M-V": {"on_each_member's_sign": {"agree": 2, "disagree": 0}, "on_each_pair's_order": {"agree": 1, "disagree": 0}, "mean_difference": -13.8, "mean_absolute_difference_as_percent_of_the_mean_size": 19.3, "mean_absolute_difference_in_changes_between_members_as_percent_of_their_mean_size": 11.2}}}, {"quantity": "the path's highest free energy above the separate reactants at 25 °C, in kJ/mol", "methods_and_checks": ["Each cluster is a free molecule, whose name gives the bond that breaks after a dash, or as atoms 1 and 2 of its SMILES, and one step's rate isn't a film's etch rate. The functionals' values are def2-TZVPD single points by PySCF 2.15.1, in SMD water unless another continuum is named, on B3LYP-D4's structures, which a learned potential proposed, and with B3LYP-D4's vibrations. Any CCSD(T) is Psi4 1.11's DLPNO, with MP2's correction to the basis limit and ωB97M-V's solvation. The separate reactants are the cluster alone, and the etchant with its waters, each at 1 mol/L but for water, which is pure. Every method's barrier is along the path whose top is the lowest found by ωB97M-V, though it may start from a minimum beside that path, and every method's highest free energy is on that same path, which needn't be the lowest by the other methods. These calculations missed their check against measurements. ωB97M-V's barriers are 13 kJ/mol (17%) off on average for molecules in water, and order 49 of 53 clearly different pairs rightly, but its differences are about as far off as the measured ones are large. Against films' etch rates it's 27 kJ/mol (30%) off for Si, Ge and their compounds, and 44 (54%) too low for metals' oxides. It orders only 24 of 35 clear pairs of films rightly, and wrongly makes nitride faster than silica in dilute HF, and Ge slower than Si in H₂O₂."], "members": [{"member": "SiH₂(GeH₃)–GeH₃", "ωB97M-V": 95.6, "PBE0-D3(BJ)": 100.7, "r²SCAN-D4": 89.4, "LC-ωPBE-D3(BJ)": 114.0, "ωB97M-V in C-PCM": 79.1}, {"member": "Si(GeH₃)(OH)₂–GeH₃", "ωB97M-V": 47.3, "PBE0-D3(BJ)": 51.8, "r²SCAN-D4": 41.7, "LC-ωPBE-D3(BJ)": 66.8, "ωB97M-V in C-PCM": 36.2}], "agreement": {"margin": 4.0, "all methods": {"on_each_member's_sign": {"agree": 2, "disagree": 0}, "on_each_pair's_order": {"agree": 1, "disagree": 0}}, "PBE0-D3(BJ) against ωB97M-V": {"on_each_member's_sign": {"agree": 2, "disagree": 0}, "on_each_pair's_order": {"agree": 1, "disagree": 0}, "mean_difference": 4.8, "mean_absolute_difference_as_percent_of_the_mean_size": 6.7, "mean_absolute_difference_in_changes_between_members_as_percent_of_their_mean_size": 1.2}, "r²SCAN-D4 against ωB97M-V": {"on_each_member's_sign": {"agree": 2, "disagree": 0}, "on_each_pair's_order": {"agree": 1, "disagree": 0}, "mean_difference": -5.9, "mean_absolute_difference_as_percent_of_the_mean_size": 8.3, "mean_absolute_difference_in_changes_between_members_as_percent_of_their_mean_size": 1.2}, "LC-ωPBE-D3(BJ) against ωB97M-V": {"on_each_member's_sign": {"agree": 2, "disagree": 0}, "on_each_pair's_order": {"agree": 1, "disagree": 0}, "mean_difference": 19.0, "mean_absolute_difference_as_percent_of_the_mean_size": 26.5, "mean_absolute_difference_in_changes_between_members_as_percent_of_their_mean_size": 2.3}, "ωB97M-V in C-PCM against ωB97M-V": {"on_each_member's_sign": {"agree": 2, "disagree": 0}, "on_each_pair's_order": {"agree": 1, "disagree": 0}, "mean_difference": -13.8, "mean_absolute_difference_as_percent_of_the_mean_size": 19.3, "mean_absolute_difference_in_changes_between_members_as_percent_of_their_mean_size": 11.2}}}]}